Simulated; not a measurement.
{"formula": "Zr3Mn2Rh", "space_group": "P4/mmm", "property": "plasma frequency and Fermi velocity", "method": {"name": "r²SCAN", "program": "The DFT code and BoltzTraP2 26.3.1", "known_error": "In our tests on 28 metals, its plasma frequencies missed the measured ones by 13% in the median and were mostly too high, most of all in the magnets Fe and FeSn, at 1.7 and 2.6 times the measured."}, "notes": ["BoltzTraP2 interpolated the bands from 1554 irreducible k-points. The sums over the Fermi surface are at 300 K, without spin–orbit coupling. The plasma frequency is Drude's, unscreened. All electrons are taken to have one mean free path λ, which isn't calculated. Correlations that make electrons heavier are left out.", "These are the figures of the magnetic order that is given, and can change much with that order.", "The remaining notes are on the crystal's structure and ground state.", "r²SCAN can give a metal moments that are too large, or that the real one lacks, and can choose the wrong order.", "r²SCAN's large moments on Mn made several metals' volumes over 5% too large in our tests."], "caution": "The crystal's structure or ground state is in some doubt; see the notes after the results.", "structure": {"cell": {"a": 3.256, "c": 10.367}, "sites": [["Zr", "1a", 0, 0, 0], ["Zr", "2g", 0, 0, 0.3404], ["Mn", "2h", 0.5, 0.5, 0.1762], ["Rh", "1d", 0.5, 0.5, 0.5]], "relaxed_in": "r²SCAN", "starting_structure": "a guess, made by putting other elements into a known structure and scaling its cell"}, "values": {"plasma_frequency_eV": 3.67, "rms_fermi_velocity_1e5_m_per_s": 3.24, "resistivity_times_mean_free_path_1e-16_ohm_m2": 12.5, "lowest_plasma_frequency_eV": 1.37, "highest_plasma_frequency_eV": 4.39, "resistivity_times_mean_free_path_along_best_axis_1e-16_ohm_m2": 8.78, "resistivity_times_mean_free_path_along_worst_axis_1e-16_ohm_m2": 86.1}, "ground_state": {"method": "r²SCAN", "program": "dft", "energy_above_hull_meV_per_atom": 88, "magnetic_order": "antiferromagnetic", "kind_of_order_is_decided_in_this_method": false}, "notes_on_the_results": {"notes": ["The plasma frequency is 4.39 eV in the ab plane and 1.37 along c, with a root mean square of 3.67. On their own k-mesh, these sums have 0.90 states per eV and atom at the Fermi level.", "The resistivity times λ is 8.78 × 10⁻¹⁶ Ω m² in the ab plane and 86.1 along c, with a harmonic mean of 12.5.", "The remaining notes are on the crystal's structure and ground state.", "The magnetic order is undecided, since the lowest states are too close to rank with confidence."]}, "run_times": {"this_property": ["r²SCAN single point with band energies, 13 runs (12 atoms, 484 k-points, spin-polarised): from 20 s (bands at 56 k-points) to 49 s (bands at 320 k-points) on 16 vCPUs (AMD EPYC), summing to 7.8 min.", "BoltzTraP2, band interpolation and Boltzmann transport, 5 runs (12 atoms, 24 bands): from 7 s (56 irreducible k-points) to 27 s (1,554 irreducible k-points) on 4 vCPUs (AMD EPYC), summing to 59 s.", "Together these used 2.2 vCPU-hours."]}}